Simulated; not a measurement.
{"formula": "Sc3Au2In", "space_group": "P-3m1", "property": "Bader charges", "method": {"name": "r²SCAN, with Bader's analysis of the density", "program": "our DFT code", "known_error": "In our tests on over 100 crystals, our DFT code's and VASP's mean charges of an element differed by 0.01 e in the median, and by about 0.3 e at most, in perchlorates, where our DFT code's match a calculation with all the electrons."}, "notes": ["A Bader charge is not an oxidation state: in a salt it's usually smaller, and in an alloy it also counts how the atoms share the space.", "Our own script averages the atoms' charges, and gives any maximum of the density on a bond between two like atoms of a non-metal or metalloid to those atoms.", "Electrons between the atoms, as in an electride, count as an atom's unless the density has a maximum there.", "The values leave out spin–orbit coupling."], "caution": "The crystal's structure or ground state is in some doubt; see the notes after the results.", "structure": {"cell": {"a": 4.821, "c": 6.027}, "sites": [["Sc", "1a", 0, 0, 0], ["Sc", "2d", "1/3", "2/3", 0.2921], ["Au", "2d", "1/3", "2/3", 0.7763], ["In", "1b", 0, 0, 0.5]], "relaxed_in": "r²SCAN", "starting_structure": "a guess, made by putting other elements into another crystal's structure, and relaxing or resizing it with learned potentials"}, "values": {"mean_charges_e": {"Sc": 1.55, "Au": -1.99, "In": -0.67}, "mean_basin_volumes_Å3": {"Sc": 11.7, "Au": 30.7, "In": 24.7}}, "ground_state": {"method": "r²SCAN", "program": "our DFT code", "energy_above_hull_meV_per_atom": 2, "magnetic_order": "none"}, "notes_on_the_results": {"notes": ["The remaining notes are on the crystal's structure and ground state.", "Learned potentials relaxed some other structures of this formula and put them higher, and DFT didn't calculate them, so one may still be lower."]}, "run_times": {"this_property": ["Our DFT code, r²SCAN single point with Bader charges (6 atoms, 800 k-points): 18 s on 4 vCPUs (AMD EPYC)."]}}